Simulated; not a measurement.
{"formula": "EuCrH5", "space_group": "Pnma", "property": "magnetic ground state among collinear orders", "method": {"name": "r²SCAN", "program": "dft", "known_error": "On metals of V to Ni other than oxides and halides in our tests, it told rightly whether a magnet has a net moment or is an antiferromagnet in 82 of 96, made strong magnets' net moments 14% too large on average, and gave moments to 13 of 22 that have no magnetic order. Its competing phases and elements may have used any of our builds. Put on one zero, their energies agreed within 0.13 meV per atom in nine of ten, but about one magnetic run in fifty ended in another state."}, "notes": ["The moments are spins alone, and a site's is that within a sphere whose radius is about 0.4 of its atom's shortest bond.", "The polarisation is averaged over about 0.1 eV.", "Moments that are too large can reverse the polarisation's sign, as they do in iron.", "r²SCAN can make the volume of a compound of divalent Eu 5% too small.", "In our tests r²SCAN made most magnetic metals' net moments too large, a few by over half. A weak moment can be several times too large, and even a large one may not be real."], "caution": "Some of these results are doubtful; see the notes after them.", "structure": {"cell": {"a": 4.509, "b": 4.806, "c": 11.991}, "sites": [["Eu", "4c", 0.2317, 0.25, 0.1], ["Cr", "4c", 0.2212, 0.25, 0.827], ["H", "4c", 0.4213, 0.25, 0.5901], ["H", "8d", -0.0048, 0.5252, 0.2532], ["H", "8d", 0.1894, 0.5007, 0.423]], "relaxed_in": "r²SCAN", "starting_structure": "a guess, made by putting other elements into another crystal's structure, and relaxing or resizing it with learned potentials"}, "values": {"magnetic_order": "ferrimagnetic", "kind_of_order_is_decided_in_this_method": false, "net_moment_μB_per_formula_unit": 4.06, "magnetisation_T": 0.73, "site_moments_μB": {"Eu": 6.56, "Cr": -1.93}, "spin_polarisation_at_fermi_level_percent": 71, "list_of_orders": [{"order": "spins opposed in none of the Cr–Cr pairs at 2.91 Å, all at 4.85 Å, half at 5.24 Å, none of the Eu–Eu pairs at 4.29 Å and all of the Cr–Eu pairs at 3.27 Å", "energy_meV_per_magnetic_atom": -11.2}, {"order": "spins opposed in none of the Cr–Cr pairs at 2.91 Å, all at 4.85 Å, half at 5.24 Å, none of the Eu–Eu pairs at 4.29 Å and none of the Cr–Eu pairs at 3.27 Å", "energy_meV_per_magnetic_atom": -11.1}, {"order": "the ground state's order (spins opposed in none of the Cr–Cr pairs at 2.91 Å, none at 4.85 Å, none at 5.24 Å, none of the Eu–Eu pairs at 4.29 Å and all of the Cr–Eu pairs at 3.27 Å)", "energy_meV_per_magnetic_atom": -10.9}, {"order": "parallel spins", "energy_meV_per_magnetic_atom": 0}, {"order": "spins opposed in all of the Cr–Cr pairs at 2.91 Å, none at 4.85 Å, none at 5.24 Å, all of the Eu–Eu pairs at 4.29 Å and all of the Cr–Eu pairs at 3.27 Å", "energy_meV_per_magnetic_atom": 33}]}, "ground_state": {"method": "r²SCAN", "program": "dft", "energy_above_hull_meV_per_atom": 0}, "notes_on_the_results": {"notes": ["By their coarse meshes of k-points, the list's energies can be several meV off.", "The magnetic order is undecided, since the lowest states are too close to rank with confidence. One of them has opposed spins and no net moment, and the values are for another. Spins are parallel out to 2.91 Å, and opposed in all of the Cr–Eu pairs at 3.27 Å and in all at 3.55 Å.", "This is the lowest state found from 57 collinear starts. The list's distances and energies, per Eu or Cr atom, are from rougher runs with fewer k-points, on the structure relaxed from parallel spins. With the two compared states relaxed and with the full k-points, this state lies 15.1 meV per Eu or Cr atom below parallel spins. The order that is lowest in the list ends 0.8 meV per Eu or Cr atom above this one. The list leaves out further states, from −10.8 up.", "r²SCAN puts europium's filled 4f states too high, which often closes a gap, and then makes its magnetic order and spin polarisation unreliable. In that functional the crystal's electrons nearly fill whole bands, so the real one may well be a semiconductor."]}}